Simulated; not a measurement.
{"property": "wetting of a surface by a metal: the energies of its first pseudomorphic layers", "metal": "Ag", "substrate": "Nb(110)", "series": ["Whole layers on Nb(110), by the metal", "Whole layers of Ag, by the substrate"], "slab": "The slab was cut from the bulk crystal, and its lowest 2 atoms are held. Its cell has 8 atoms.", "method": "Plane-wave PAW DFT, with a dipole correction, a 17×15 k-mesh and 0.15 eV of Gaussian smearing, from which the energies are extrapolated to none. r²SCAN+rVV10 (cutoff 450 eV) chose the structures. PBEsol (420 eV), rev-vdW-DF2 (420 eV) and RPBE (420 eV) relaxed those again wherever they give a value, with no wider search. Each of these has its own lattice constant. In the DFT code each final energy had a search for lower electronic states with collinear spins, which doesn't try every magnetic order. There is no spin–orbit, zero-point or thermal term, and no vibrations were calculated. The free atom is in each method's lowest state, which needn't be the real atom's.", "search": "Each layer has one atom in the face's smallest cell. It was relaxed from each deep hollow of the best stack so far. Each method then relaxed the best again from a shifted start with no symmetry, while the other places may be saddles. The buried layer began as the first, with its atom and the substrate's top one swapped. The face's smallest cell allows nothing with a longer period, such as a slightly denser or looser layer, a dislocation, a ripple, or an alloy or antiferromagnetic order within a layer, any of which could lie lower. The clean face is unreconstructed too, which favours wetting where the real one reconstructs.", "definitions": "A layer's energy is the best stack's with it less the best without it, for each atom, over the unstrained bulk metal. If the first is negative, a whole layer is lower than large islands on this bare surface, so the metal wets it in equilibrium. If it's positive, this pseudomorphic layer alone doesn't wet.", "known_errors": "This method missed our own mark against measurements. In r²SCAN+rVV10 the first layer's sign gave the observed growth in 29 of 35 pairs, and wrongly said 'wets' in 1 and 'does not wet' in 5, while guessing that metals alone are wetted gets 29. Most of the latter misses are cobalt's. Real growth needn't be in equilibrium, and no nitride or carbide was among those pairs. On twelve of their own faces, metals' layers, which should be zero, were within 0.04 eV of it (about 1% of their cohesive energies). The smallest cell can hold a layer that isn't stable. Growing a stack layer by layer can miss a lower one. ", "layers'_energies_over_the_bulk_metal_eV": {"layer 1": {"r²SCAN+rVV10": -0.34, "PBEsol": -0.38, "rev-vdW-DF2": -0.39, "RPBE": -0.42}, "layer 2": {"r²SCAN+rVV10": -0.08, "PBEsol": -0.06, "rev-vdW-DF2": -0.07, "RPBE": -0.07}, "layer 3": {"r²SCAN+rVV10": 0.06, "PBEsol": 0.06, "rev-vdW-DF2": 0.05, "RPBE": 0.04}}, "agreement_on_the_sign": {"layer 1": "all 4 methods agree", "layer 2": "all 4 methods agree", "layer 3": "too close to tell, as a value is within 0.04 eV of zero"}, "first_layer's_change_of_the_surface_energy_J_per_m2": {"r²SCAN+rVV10": -0.7, "PBEsol": -0.8, "rev-vdW-DF2": -0.82, "RPBE": -0.85}, "first_layer's_binding_against_free_atoms_eV": {"r²SCAN+rVV10": 3.51, "PBEsol": 3.46, "rev-vdW-DF2": 3.16, "RPBE": 2.43}, "first_layer_buried_under_the_substrate's_top_layer_over_lying_on_it_eV": {"r²SCAN+rVV10": 1.15, "PBEsol": 1.12, "rev-vdW-DF2": 1.14, "RPBE": 1.2}, "free_atom's_unpaired_electrons": {"r²SCAN+rVV10": 1.0, "PBEsol": 1.0, "rev-vdW-DF2": 1.0, "RPBE": 1.0}, "bulk_metal_cohesive_energy_eV": {"r²SCAN+rVV10": 3.17, "PBEsol": 3.09, "rev-vdW-DF2": 2.77, "RPBE": 2.02}, "in_r²SCAN+rVV10": {"surface_cell_ang": [[2.852, 0.0], [1.902, 2.689]], "bulk_metal": "fcc, with a = 4.077 Å", "principal_strains_of_the_layers_percent": {"against its own fcc (111)": [14.3, -6.7], "against bcc (110) at the same volume per atom": [1.8, 1.8]}, "clean_slab": {"work_function_eV": 4.68}, "with 1 layer": {"neighbours_beneath_from_the_first_layer_up": ["2 Nb at 2.86 Å and 2 Nb at 3.30 Å, and straight above Nb at a depth of 4.61 Å"], "bader_charges_from_the_first_layer_up_e": [-0.3], "Hirshfeld_moments_from_the_first_layer_up_muB": [0.0], "top_layer's_d_band_centre_within_-10_to_8_eV_of_the_Fermi_level_eV": -4.69, "work_function_eV": 4.04, "atoms_ang": ["Nb 0.000 0.000 2.000", "Nb 0.951 1.345 4.329", "Nb 0.000 -0.001 6.649", "Nb 0.950 1.342 8.981", "Nb -0.002 -0.006 11.298", "Nb 0.947 1.336 13.635", "Nb -0.005 -0.011 15.956", "Nb 0.946 1.333 18.237", "Ag 1.897 2.677 20.570"]}, "with 2 layers": {"neighbours_beneath_from_the_first_layer_up": ["2 Nb at 2.87 Å, 1 Nb at 3.27 Å and 1 Nb at 3.35 Å, and straight above Nb at a depth of 4.67 Å", "2 Ag at 2.81 Å and 1 Ag at 2.96 Å"], "bader_charges_from_the_first_layer_up_e": [-0.26, -0.04], "Hirshfeld_moments_from_the_first_layer_up_muB": [0.0, 0.0], "top_layer's_d_band_centre_within_-10_to_8_eV_of_the_Fermi_level_eV": -4.4, "work_function_eV": 4.12, "atoms_ang": ["Nb 0.000 0.000 2.000", "Nb 0.951 1.345 4.329", "Nb -0.001 -0.001 6.649", "Nb 0.949 1.342 8.980", "Nb -0.003 -0.004 11.299", "Nb 0.947 1.340 13.629", "Nb -0.004 -0.005 15.948", "Nb 0.946 1.340 18.262", "Ag 1.944 2.650 20.617", "Ag 3.220 3.766 22.862"]}, "with 3 layers": {"neighbours_beneath_from_the_first_layer_up": ["2 Nb at 2.88 Å, 1 Nb at 3.30 Å and 1 Nb at 3.33 Å, and straight above Nb at a depth of 4.66 Å", "2 Ag at 2.84 Å and 1 Ag at 2.98 Å", "1 Ag at 2.81 Å, 1 Ag at 2.82 Å and 1 Ag at 2.97 Å"], "top_layer's_other_places_over_this_one_eV": {"2 Ag at 2.81 Å and 1 Ag at 3.00 Å, and straight above Ag at a depth of 4.53 Å": 0.0}, "bader_charges_from_the_first_layer_up_e": [-0.28, 0.01, -0.02], "Hirshfeld_moments_from_the_first_layer_up_muB": [0.0, 0.0, 0.0], "top_layer's_d_band_centre_within_-10_to_8_eV_of_the_Fermi_level_eV": -4.32, "work_function_eV": 4.38, "atoms_ang": ["Nb 0.000 0.000 2.000", "Nb 0.951 1.345 4.329", "Nb -0.002 0.002 6.648", "Nb 0.947 1.348 8.980", "Nb -0.006 0.005 11.296", "Nb 0.943 1.351 13.626", "Nb -0.008 0.009 15.945", "Nb 0.942 1.356 18.243", "Ag 1.907 2.692 20.604", "Ag 3.183 3.807 22.879", "Ag 4.457 4.924 25.128"]}, "with the buried layer": {"top_atoms_ang": ["Nb 0.953 1.344 13.626", "Nb 0.002 -0.001 15.898", "Ag 0.954 1.343 18.288", "Nb 1.936 2.666 20.654"]}}, "run_times": ["r²SCAN+rVV10 relaxation of a bulk metal in the DFT code, 2 runs (1 atoms): 8 to 10 s each on 8 vCPUs (AMD EPYC).", "r²SCAN+rVV10 relaxation of a clean slab (8 atoms): 112 s on 16 vCPUs (AMD EPYC).", "r²SCAN+rVV10 relaxation of whole layers, with the search for lower states, in the DFT code, 12 runs (9 to 11 atoms): 294 to 599 s each on 8 vCPUs (AMD EPYC).", "r²SCAN+rVV10 relaxation of whole layers from a shifted start, with no symmetry, in the DFT code, 4 runs (9 to 11 atoms): 117 to 294 s each on 8 vCPUs (AMD EPYC).", "PBEsol relaxation of a bulk metal in the DFT code, 2 runs (1 atoms): 8 s each on 8 vCPUs (AMD EPYC).", "PBEsol relaxation of a clean slab (8 atoms): 14 s on 16 vCPUs (AMD EPYC).", "PBEsol relaxation of whole layers, with the search for lower states, in the DFT code, 4 runs (9 to 11 atoms): 119 to 377 s each on 8 vCPUs (AMD EPYC, Intel Xeon).", "PBEsol relaxation of whole layers from a shifted start, with no symmetry, in the DFT code, 4 runs (9 to 11 atoms): 53 to 162 s each on 8 vCPUs (AMD EPYC).", "rev-vdW-DF2 relaxation of a bulk metal in the DFT code, 2 runs (1 atoms): 6 to 9 s each on 8 vCPUs (AMD EPYC).", "rev-vdW-DF2 relaxation of a clean slab (8 atoms): 19 s on 16 vCPUs (AMD EPYC).", "rev-vdW-DF2 relaxation of whole layers, with the search for lower states, in the DFT code, 4 runs (9 to 11 atoms): 138 to 304 s each on 8 vCPUs (AMD EPYC).", "rev-vdW-DF2 relaxation of whole layers from a shifted start, with no symmetry, in the DFT code, 4 runs (9 to 11 atoms): 49 to 213 s each on 8 vCPUs (AMD EPYC).", "RPBE relaxation of a bulk metal in the DFT code, 2 runs (1 atoms): 8 s each on 8 vCPUs (AMD EPYC).", "RPBE relaxation of a clean slab (8 atoms): 16 s on 16 vCPUs (AMD EPYC).", "RPBE relaxation of whole layers, with the search for lower states, in the DFT code, 4 runs (9 to 11 atoms): 116 to 458 s each on 8 vCPUs (AMD EPYC).", "RPBE relaxation of whole layers from a shifted start, with no symmetry, in the DFT code, 4 runs (9 to 11 atoms): 79 to 199 s each on 8 vCPUs (AMD EPYC).", "r²SCAN+rVV10 single point of a clean slab, with the search for lower states, in the DFT code (8 atoms): 85 s on 16 vCPUs (AMD EPYC).", "r²SCAN+rVV10 states of a free atom in the DFT code (1 atoms): 28 s on 8 vCPUs (AMD EPYC).", "PBEsol single point of a clean slab, with the search for lower states, in the DFT code (8 atoms): 44 s on 16 vCPUs (AMD EPYC).", "PBEsol states of a free atom in the DFT code (1 atoms): 9 s on 8 vCPUs (AMD EPYC).", "rev-vdW-DF2 single point of a clean slab, with the search for lower states, in the DFT code (8 atoms): 45 s on 16 vCPUs (AMD EPYC).", "rev-vdW-DF2 states of a free atom in the DFT code (1 atoms): 23 s on 8 vCPUs (AMD EPYC).", "RPBE single point of a clean slab, with the search for lower states, in the DFT code (8 atoms): 42 s on 16 vCPUs (AMD EPYC).", "RPBE states of a free atom in the DFT code (1 atoms): 10 s on 8 vCPUs (AMD EPYC)."]}